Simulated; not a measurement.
{"formula": "LaPd4Ge", "space_group": "Cmmm", "property": "plasma frequency and Fermi velocity", "method": {"name": "r²SCAN", "program": "The DFT code and BoltzTraP2 26.3.1", "known_error": "In our tests on 28 metals, its plasma frequencies missed the measured ones by 13% in the median and were mostly too high, most of all in the magnets Fe and FeSn, at 1.7 and 2.6 times the measured."}, "notes": ["BoltzTraP2 interpolated the bands from 819 irreducible k-points. The sums over the Fermi surface are at 300 K, without spin–orbit coupling. The plasma frequency is Drude's, unscreened. All electrons are taken to have one mean free path λ, which isn't calculated. Correlations that make electrons heavier are left out."], "values": {"plasma_frequency_eV": 3.93, "rms_fermi_velocity_1e5_m_per_s": 4.67, "resistivity_times_mean_free_path_1e-16_ohm_m2": 16.1, "lowest_plasma_frequency_eV": 3.13, "highest_plasma_frequency_eV": 4.29, "resistivity_times_mean_free_path_along_best_axis_1e-16_ohm_m2": 13.0, "resistivity_times_mean_free_path_along_worst_axis_1e-16_ohm_m2": 24.2}, "structure": {"cell": {"a": 5.622, "b": 8.681, "c": 4.461}, "sites": [["La", "2a", 0, 0, 0], ["Pd", "4f", 0.25, 0.25, 0.5], ["Pd", "4i", 0, 0.3397, 0], ["Ge", "2c", 0.5, 0, 0.5]], "relaxed_in": "r²SCAN", "starting_structure": "a guess, made by putting other elements into another crystal's structure, and relaxing or resizing it with learned potentials"}, "ground_state": {"method": "r²SCAN", "program": "dft", "energy_above_hull_meV_per_atom": 0, "magnetic_order": "none"}, "notes_on_the_results": {"notes": ["The plasma frequency is 4.29 eV along b, 4.24 along c and 3.13 along a, with a root mean square of 3.93. On their own k-mesh, these sums have 0.49 states per eV and atom at the Fermi level.", "The resistivity times λ is 13.0 × 10⁻¹⁶ Ω m² along b, 14.8 along c and 24.2 along a, with a harmonic mean of 16.1."]}, "run_times": {"this_property": ["r²SCAN single point with band energies (6 atoms, 420 k-points, bands at 120 k-points): 18 s on 4 vCPUs (AMD EPYC).", "r²SCAN single point with band energies, 4 runs (6 atoms, 420 k-points): from 10 s (bands at 310 k-points) to 13 s (bands at 819 k-points) on 16 vCPUs (AMD EPYC), summing to 47 s.", "BoltzTraP2, band interpolation and Boltzmann transport, 3 runs (6 atoms, 4 bands): from 5 s (120 irreducible k-points) to 8 s (819 irreducible k-points) on 4 vCPUs (AMD EPYC), summing to 18 s.", "Together these used 15 vCPU-minutes."]}}